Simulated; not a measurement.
{"material": "Fm-3m MgS(100) on P2/c InTaO₄(110)", "family": "junctions of semiconductors and insulators", "design": {"substrate": "InTaO4", "film": "MgS", "fit": 1}, "method": "One abrupt interface between two stoichiometric slabs in vacuum, at 0 K, with the film strained to the substrate. Indices are on the axes of each space group's standard setting. Each crystal was relaxed beforehand in r²SCAN+rVV10 in VASP. The learned potential PET-MAD ranked its faces and endings, and with D3 chose the arrangement, and but for magnetic metals and some other magnets set the film's thinning and inner displacements and each slab's far face, which DFT holds as they are. r²SCAN+rVV10 in our DFT code (PAW, 480 eV, dipole correction) relaxed up to 6 Å on each side of the interface, and the same atoms of each slab alone, for up to three pairs of endings. The values are those of the pair with the highest work of separation less the cost of its two cuts, which is the potential's less what the bare slabs gain in DFT. Band edges are those of the unstrained bulk crystals in HSE06, plus any spin–orbit shift from r²SCAN in VASP, lined up by the atoms' potentials in each slab's middle, and followed to the interface along any field there.", "check_against_measurements": {"summary": "The valence offsets were compared with published measurements on 103 pairs, whatever face was measured, and the conduction offsets on 40, many of them derived from measured gaps. They were 0.91 and 0.93 eV off (root mean square). Half of the valence offsets were within 0.38 eV, but 19 missed by over 1 eV, and the worst by 3.9 eV. Sorted afterwards, those with a face that is said to be made neutral by a partly filled plane, or with a warning of a field, did no better than predicting no change, and those with a gap of over 6 eV were about 1.2 eV off. The work and the dipole are unchecked. About a fifth of the library was added after this comparison: most of its magnets, ordered alloys and semimetals, every crystal of over 24 atoms, and those with Pr, Nd or a noble gas.", "properties": {"valence offset": {"bar": "missed, with a mean error in a change of 0.92 eV, against a bar of 0.35 and 1.76 for predicting no change", "least_change_taken_as_resolved": "0.95 eV"}, "conduction offset": {"bar": "missed, with a mean error in a change of 0.70 eV, against a bar of 0.35 and 1.42 for predicting no change", "least_change_taken_as_resolved": "0.95 eV"}}}, "known_limit": "Our DFT code often warns that a k-mesh, which is shifted off Γ, lacks the crystal's symmetry. For 107 bulk crystals with that warning, the HSE06 gaps were within 0.1 eV of VASP's. Its effect on the slabs is untested.", "warnings": ["Nothing tests how far the two crystals would react in time, or whether this interface could be grown. Other faces, endings or oxygen contents can give very different values."], "caution": "Some of these results are doubtful; see the notes after them.", "substrate": {"formula": "InTaO4", "space_group": "P2/c", "lattice_lengths_A": [4.837, 5.782, 5.162], "face": "(110)", "cells_in_the_ending": 1, "outer_planes_before_relaxing": "InTaO₂, O₂ at 0.8 Å, O₂ at 2.0 Å, InTaO₂ at 2.7 Å", "on_the_relaxed_bare_face": "each element's outermost atom lies at a depth of 0.0 Å for O, 0.6 Å for In and 0.7 Å for Ta", "hse06_gap_eV": 5.36, "r2scan_rvv10_gap_without_spin_orbit_coupling_eV": 4.31, "spin_orbit_coupling_included": true, "bare_ionisation_energy_eV": 8.13, "bare_electron_affinity_eV": 2.77}, "film": {"formula": "MgS", "space_group": "Fm-3m", "lattice_lengths_A": [5.18, 5.18, 5.18], "face": "(100)", "cells_in_the_ending": 1, "outer_planes_before_relaxing": "MgS, MgS at 2.6 Å", "on_the_relaxed_bare_face": "each element's outermost atom lies at a depth of 0.0 Å for S and 0.2 Å for Mg", "note": "The lattice lengths are the unstrained crystal's, and the bare levels the strained film's.", "hse06_gap_eV": 3.83, "r2scan_rvv10_gap_without_spin_orbit_coupling_eV": 3.46, "spin_orbit_coupling_included": false, "bare_ionisation_energy_eV": 6.01, "bare_electron_affinity_eV": 2.18}, "fit": "6 cells of MgS(100) on 2 of InTaO₄(110), with [001] along [001], in 77.8 Å² and 204 atoms; the film is strained by −0.2% and −3.2% in the plane and +1.2% along its normal", "values": {"valence_offset_eV": 2.03, "conduction_offset_eV": 0.5, "work_of_separation_J_per_m2": 0.86, "shortest_distance_across_A": 1.91, "interface_dipole_eV": -0.1, "alignment": "staggered (type II), with the lower conduction edge in InTaO₄ and the higher valence edge in MgS"}, "standard_errors": {}, "definitions": {"valence_offset_eV": "The film's valence edge less the substrate's.", "conduction_offset_eV": "The film's conduction edge less the substrate's.", "work_of_separation_J_per_m2": "The energy to part the interface into two relaxed slabs, with the film still strained.", "shortest_distance_across_A": "The shortest distance between an atom of the substrate and one of the film.", "interface_dipole_eV": "How far joining raises the film's levels against the substrate's, from where a common vacuum level puts them."}, "search": ["the learned potential PET-MAD, with D3's dispersion, relaxed 32 placings, and has a work of separation of 0.85 J/m² for this one", "InTaO₄ ends, before relaxing and in one cell of its face, in InTaO₂, O₂ at 0.8 Å, O₂ at 2.0 Å, InTaO₂ at 2.7 Å", "MgS ends, before relaxing and in one cell of its face, in MgS, MgS at 2.6 Å"], "other_endings": [], "bonding": "shortest distance across 1.91 Å (Mg–O, the film's atom first); contacts within 1.17 times their covalent radii and 0.7 Å of both atoms' shortest: Mg–O 5.1 per nm² at 1.91–2.19 Å, S–In 1.3 per nm² at 2.47 Å, S–Ta 1.3 per nm² at 2.76 Å", "structure": {"cell_A": [[5.162, 0.0, 0.0], [-0.224, 15.075, 0.0], [0.0, 0.0, 50.4]], "symbols": "O O Ta In O O O O In Ta O O O O Ta In O O O O In Ta O O O O Ta In O O O O In Ta O O O O Ta In O O O O In Ta O O O O Ta In O O O O In Ta O O O O Ta In O O O O In Ta O O O O Ta In O O O O In Ta O O O O Ta In O O O O In Ta O O O O Ta In O O O O In Ta O O O O Ta In O O O O In Ta O O Mg S Mg S Mg S Mg S Mg S Mg S Mg S Mg S Mg S Mg S Mg S Mg S Mg S Mg S Mg S Mg S Mg S Mg S Mg S Mg S Mg S Mg S Mg S Mg S Mg S Mg S Mg S Mg S Mg S Mg S Mg S Mg S Mg S Mg S Mg S Mg S Mg S Mg S Mg S Mg S Mg S Mg S", "substrate_atoms": 120, "positions_from_the_learned_potential_A": [[1.81, 4.59, 7.09], [1.35, 1.1, 7.04], [1.33, 2.86, 7.76], [1.6, 6.63, 7.67], [4.77, 3.23, 8.18], [3.45, 7.23, 8.31], [2.21, 2.6, 9.38], [0.58, 6.27, 9.48], [4.05, 3.44, 10.1], [4.05, 7.19, 10.04], [4.89, 1.38, 10.29], [3.11, 5.31, 10.31], [2.5, 0.03, 11.09], [0.68, 3.96, 11.15], [1.46, 5.68, 11.35], [1.49, 1.87, 11.37], [4.99, 6.63, 11.88], [3.25, 2.86, 12.05], [2.21, 5.55, 13.08], [0.52, 1.78, 13.24], [3.98, 6.56, 13.75], [4.04, 2.77, 13.77], [4.79, 4.49, 13.96], [3.1, 0.88, 13.99], [2.4, 3.12, 14.83], [0.6, 7.04, 14.86], [1.46, 1.23, 15.05], [1.4, 4.98, 15.07], [4.98, 2.21, 15.59], [3.18, 5.99, 15.74], [2.21, 1.11, 16.79], [0.41, 4.89, 16.94], [3.98, 2.12, 17.46], [3.93, 5.87, 17.48], [4.79, 0.06, 17.67], [2.99, 3.98, 17.7], [2.29, 6.22, 18.54], [0.6, 2.61, 18.57], [1.35, 4.33, 18.76], [1.4, 0.54, 18.78], [4.87, 5.31, 19.3], [3.18, 1.55, 19.45], [2.1, 4.25, 20.49], [0.39, 0.45, 20.65], [3.9, 5.26, 21.11], [3.92, 1.45, 21.18], [4.71, 3.14, 21.34], [2.88, 7.11, 21.37], [2.28, 1.77, 22.2], [0.41, 5.72, 22.44], [1.31, 7.44, 22.54], [1.37, 3.64, 22.45], [4.77, 0.82, 23.01], [3.11, 4.73, 23.0], [2.22, 7.28, 24.12], [0.41, 3.46, 24.26], [3.76, 0.46, 24.76], [4.32, 4.8, 24.47], [5.03, 6.43, 25.26], [3.19, 4.18, 25.69], [1.7, 12.13, 7.09], [1.24, 8.64, 7.04], [1.22, 10.4, 7.76], [1.49, 14.17, 7.67], [4.66, 10.77, 8.18], [3.34, 14.77, 8.31], [2.1, 10.14, 9.38], [0.46, 13.8, 9.48], [3.94, 10.97, 10.1], [3.94, 14.72, 10.04], [4.77, 8.92, 10.29], [3.0, 12.85, 10.31], [2.39, 7.57, 11.09], [0.57, 11.5, 11.15], [1.35, 13.21, 11.35], [1.37, 9.4, 11.37], [4.88, 14.17, 11.88], [3.14, 10.4, 12.05], [2.1, 13.08, 13.08], [0.41, 9.32, 13.24], [3.87, 14.09, 13.75], [3.93, 10.3, 13.77], [4.68, 12.03, 13.96], [2.99, 8.42, 13.99], [2.29, 10.65, 14.83], [0.48, 14.58, 14.86], [1.35, 8.77, 15.05], [1.29, 12.51, 15.07], [4.87, 9.75, 15.59], [3.06, 13.52, 15.74], [2.1, 8.65, 16.79], [0.29, 12.42, 16.94], [3.87, 9.66, 17.46], [3.82, 13.41, 17.48], [4.68, 7.6, 17.67], [2.87, 11.52, 17.7], [2.18, 13.76, 18.54], [0.48, 10.14, 18.57], [1.23, 11.87, 18.76], [1.29, 8.08, 18.78], [4.76, 12.85, 19.3], [3.06, 9.09, 19.45], [1.96, 11.76, 20.52], [0.29, 7.97, 20.66], [3.74, 12.72, 21.16], [3.83, 8.95, 21.17], [4.56, 10.69, 21.41], [2.75, 14.56, 21.45], [2.19, 9.34, 22.25], [0.31, 13.21, 22.31], [1.09, 14.94, 22.44], [1.13, 11.16, 22.54], [4.86, 8.48, 23.04], [2.93, 12.0, 23.28], [1.64, 15.0, 24.19], [0.29, 11.41, 24.54], [3.93, 8.14, 24.9], [3.72, 11.75, 24.95], [3.69, 13.58, 25.53], [3.18, 9.94, 25.5], [0.78, 1.68, 43.17], [3.36, 1.68, 43.36], [3.36, 1.68, 40.73], [3.17, 14.24, 40.65], [0.78, 1.68, 38.06], [3.36, 1.68, 38.06], [3.36, 1.68, 35.43], [3.32, 4.19, 35.43], [0.78, 1.68, 32.81], [3.36, 1.68, 32.81], [3.39, 1.67, 30.33], [0.81, 1.67, 30.15], [0.87, 1.66, 27.58], [3.52, 1.5, 27.0], [0.7, 6.7, 43.17], [3.28, 6.7, 43.36], [3.29, 6.7, 40.73], [3.32, 4.19, 40.65], [0.7, 6.71, 38.06], [3.28, 6.71, 38.06], [3.28, 6.71, 35.43], [3.25, 9.22, 35.43], [0.7, 6.71, 32.81], [3.28, 6.71, 32.81], [3.24, 6.74, 30.11], [0.66, 6.7, 30.21], [0.6, 6.62, 27.19], [3.13, 6.85, 27.55], [3.32, 4.19, 43.17], [0.74, 4.19, 43.36], [0.74, 4.19, 40.73], [0.78, 1.68, 40.65], [3.32, 4.19, 38.06], [0.74, 4.19, 38.06], [0.74, 4.19, 35.43], [0.7, 6.71, 35.43], [3.32, 4.19, 32.81], [0.74, 4.19, 32.81], [0.72, 4.23, 30.13], [3.3, 4.14, 30.17], [3.23, 4.29, 27.59], [0.69, 4.12, 27.65], [0.63, 11.73, 43.17], [3.21, 11.73, 43.36], [3.21, 11.73, 40.73], [3.25, 9.22, 40.65], [0.63, 11.73, 38.06], [3.21, 11.73, 38.06], [3.21, 11.73, 35.43], [3.17, 14.24, 35.43], [0.63, 11.73, 32.81], [3.21, 11.73, 32.81], [3.24, 11.74, 30.27], [0.65, 11.71, 30.25], [0.69, 11.72, 27.76], [3.26, 11.74, 27.69], [3.25, 9.22, 43.17], [0.67, 9.21, 43.36], [0.67, 9.22, 40.73], [0.7, 6.7, 40.65], [3.25, 9.22, 38.06], [0.67, 9.22, 38.06], [0.67, 9.22, 35.43], [0.63, 11.73, 35.43], [3.25, 9.22, 32.81], [0.67, 9.22, 32.81], [0.61, 9.16, 30.08], [3.2, 9.25, 30.22], [3.08, 9.33, 27.57], [0.55, 9.23, 27.46], [3.17, 14.24, 43.17], [0.59, 14.24, 43.36], [0.59, 14.24, 40.73], [0.63, 11.73, 40.65], [3.17, 14.24, 38.06], [0.59, 14.24, 38.06], [0.59, 14.24, 35.43], [0.78, 1.68, 35.43], [3.17, 14.24, 32.81], [0.59, 14.24, 32.81], [0.65, 14.23, 30.13], [3.23, 14.28, 30.2], [3.33, 14.13, 27.51], [0.75, 14.22, 27.61]], "relaxed_positions_A": [[1.81, 4.59, 7.09], [1.35, 1.1, 7.04], [1.33, 2.86, 7.76], [1.6, 6.63, 7.67], [4.77, 3.23, 8.18], [3.45, 7.23, 8.31], [2.21, 2.6, 9.38], [0.58, 6.27, 9.48], [4.05, 3.44, 10.1], [4.05, 7.19, 10.04], [4.89, 1.38, 10.29], [3.11, 5.31, 10.31], [2.5, 0.03, 11.09], [0.68, 3.96, 11.15], [1.46, 5.68, 11.35], [1.49, 1.87, 11.37], [4.99, 6.63, 11.88], [3.25, 2.86, 12.05], [2.21, 5.55, 13.08], [0.52, 1.78, 13.24], [3.98, 6.56, 13.75], [4.04, 2.77, 13.77], [4.79, 4.49, 13.96], [3.1, 0.88, 13.99], [2.4, 3.12, 14.83], [0.6, 7.04, 14.86], [1.46, 1.23, 15.05], [1.4, 4.98, 15.07], [4.98, 2.21, 15.59], [3.18, 5.99, 15.74], [2.21, 1.11, 16.79], [0.41, 4.89, 16.94], [3.98, 2.12, 17.46], [3.93, 5.87, 17.48], [4.79, 0.06, 17.67], [2.99, 3.98, 17.7], [2.29, 6.22, 18.54], [0.6, 2.61, 18.57], [1.35, 4.33, 18.76], [1.4, 0.54, 18.78], [4.87, 5.31, 19.3], [3.18, 1.55, 19.45], [2.09, 4.24, 20.49], [0.39, 0.45, 20.65], [3.9, 5.25, 21.12], [3.92, 1.45, 21.19], [4.71, 3.14, 21.34], [2.88, 7.1, 21.37], [2.28, 1.77, 22.21], [0.41, 5.71, 22.45], [1.31, 7.44, 22.55], [1.36, 3.64, 22.46], [4.78, 0.81, 23.01], [3.1, 4.72, 23.02], [2.21, 7.3, 24.13], [0.38, 3.43, 24.28], [3.77, 0.47, 24.77], [4.31, 4.79, 24.49], [5.03, 6.42, 25.26], [3.19, 4.17, 25.71], [1.7, 12.13, 7.09], [1.24, 8.64, 7.04], [1.22, 10.4, 7.76], [1.49, 14.17, 7.67], [4.66, 10.77, 8.18], [3.34, 14.77, 8.31], [2.1, 10.14, 9.38], [0.46, 13.8, 9.48], [3.94, 10.97, 10.1], [3.94, 14.72, 10.04], [4.77, 8.92, 10.29], [3.0, 12.85, 10.31], [2.39, 7.57, 11.09], [0.57, 11.5, 11.15], [1.35, 13.21, 11.35], [1.37, 9.4, 11.37], [4.88, 14.17, 11.88], [3.14, 10.4, 12.05], [2.1, 13.08, 13.08], [0.41, 9.32, 13.24], [3.87, 14.09, 13.75], [3.93, 10.3, 13.77], [4.68, 12.03, 13.96], [2.99, 8.42, 13.99], [2.29, 10.65, 14.83], [0.48, 14.58, 14.86], [1.35, 8.77, 15.05], [1.29, 12.51, 15.07], [4.87, 9.75, 15.59], [3.06, 13.52, 15.74], [2.1, 8.65, 16.79], [0.29, 12.42, 16.94], [3.87, 9.66, 17.46], [3.82, 13.41, 17.48], [4.68, 7.6, 17.67], [2.87, 11.52, 17.7], [2.18, 13.76, 18.54], [0.48, 10.14, 18.57], [1.23, 11.87, 18.76], [1.29, 8.08, 18.78], [4.76, 12.85, 19.3], [3.06, 9.09, 19.45], [1.96, 11.75, 20.51], [0.29, 7.96, 20.66], [3.74, 12.71, 21.18], [3.83, 8.94, 21.17], [4.56, 10.69, 21.4], [2.74, 14.56, 21.43], [2.2, 9.33, 22.25], [0.32, 13.21, 22.31], [1.09, 14.93, 22.44], [1.13, 11.15, 22.55], [4.86, 8.48, 23.05], [2.93, 12.02, 23.28], [1.65, 15.0, 24.19], [0.28, 11.4, 24.53], [3.93, 8.15, 24.92], [3.71, 11.75, 24.96], [3.69, 13.59, 25.53], [3.17, 9.95, 25.48], [0.77, 1.68, 43.2], [3.35, 1.68, 43.4], [3.35, 1.68, 40.76], [3.16, 14.24, 40.68], [0.77, 1.68, 38.09], [3.35, 1.68, 38.09], [3.35, 1.68, 35.47], [3.31, 4.2, 35.47], [0.77, 1.68, 32.84], [3.35, 1.68, 32.84], [3.38, 1.67, 30.37], [0.8, 1.68, 30.17], [0.85, 1.66, 27.6], [3.5, 1.5, 27.0], [0.69, 6.71, 43.2], [3.27, 6.7, 43.4], [3.27, 6.71, 40.76], [3.31, 4.19, 40.68], [0.69, 6.71, 38.09], [3.27, 6.71, 38.09], [3.27, 6.71, 35.47], [3.24, 9.22, 35.47], [0.69, 6.71, 32.84], [3.27, 6.71, 32.84], [3.23, 6.75, 30.15], [0.65, 6.7, 30.23], [0.61, 6.61, 27.18], [3.13, 6.85, 27.55], [3.31, 4.19, 43.2], [0.73, 4.19, 43.4], [0.73, 4.19, 40.76], [0.77, 1.68, 40.68], [3.31, 4.2, 38.09], [0.73, 4.2, 38.09], [0.73, 4.2, 35.47], [0.69, 6.71, 35.47], [3.31, 4.2, 32.84], [0.73, 4.2, 32.84], [0.7, 4.23, 30.16], [3.29, 4.15, 30.18], [3.22, 4.3, 27.61], [0.67, 4.13, 27.65], [0.62, 11.73, 43.2], [3.2, 11.73, 43.4], [3.2, 11.73, 40.76], [3.24, 9.22, 40.68], [0.62, 11.73, 38.09], [3.2, 11.73, 38.09], [3.2, 11.73, 35.47], [3.16, 14.25, 35.47], [0.62, 11.73, 32.84], [3.2, 11.73, 32.84], [3.22, 11.74, 30.3], [0.64, 11.71, 30.26], [0.69, 11.72, 27.77], [3.25, 11.74, 27.68], [3.23, 9.22, 43.2], [0.66, 9.22, 43.4], [0.66, 9.22, 40.76], [0.69, 6.71, 40.68], [3.24, 9.22, 38.09], [0.65, 9.22, 38.09], [0.65, 9.22, 35.47], [0.62, 11.73, 35.47], [3.24, 9.22, 32.84], [0.65, 9.22, 32.84], [0.6, 9.16, 30.12], [3.19, 9.25, 30.23], [3.07, 9.32, 27.58], [0.53, 9.23, 27.44], [3.16, 14.24, 43.2], [0.58, 14.24, 43.4], [0.58, 14.24, 40.76], [0.62, 11.73, 40.68], [3.16, 14.25, 38.09], [0.58, 14.25, 38.09], [0.58, 14.25, 35.47], [0.77, 1.68, 35.47], [3.16, 14.25, 32.84], [0.58, 14.25, 32.84], [0.63, 14.24, 30.15], [3.21, 14.28, 30.21], [3.31, 14.14, 27.52], [0.73, 14.22, 27.62]], "largest_force_eV_per_A": 0.016}, "notes_on_the_results": {"warnings": ["The joined cell has rearranged, moving an atom of O in InTaO₄ by 1.7 Å, and another search could end elsewhere.", "The crystals have begun to react or mix, and the values include that. These atoms have lost at least half of their shortest bonds to their own crystal, and are bonded to the other: 1 O of InTaO₄ (from In to Mg)."]}, "run_times": ["structure search with the learned potential PET-MAD and D3 (204 atoms): 491 s on 16 vCPUs (AMD EPYC).", "r²SCAN+rVV10 potentials and edges of a bulk crystal in our DFT code, 2 runs (2 to 12 atoms): 3 to 5 s each on 16 vCPUs (AMD EPYC).", "HSE06 band edges of a bulk crystal in our DFT code, 2 runs (2 to 12 atoms): 4 to 8 s each on 16 vCPUs (AMD EPYC).", "r²SCAN+rVV10 relaxation of a slab in our DFT code, 3 runs (84 to 204 atoms): 60 to 686 s each on 16 vCPUs (AMD EPYC, Intel Xeon).", "r²SCAN+rVV10 single point of a slab in our DFT code, 3 runs (84 to 204 atoms): 51 to 212 s each on 16 vCPUs (AMD EPYC, Intel Xeon)."]}